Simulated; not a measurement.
{"material": "R-3m Al₄C₃(0001) on Pnma GeS(100)", "family": "junctions of semiconductors and insulators", "design": {"substrate": "GeS", "film": "Al4C3", "fit": 1}, "method": "One abrupt interface between two stoichiometric slabs in vacuum, at 0 K, with the film strained to the substrate. Indices are on the axes of each space group's standard setting. Each crystal was relaxed beforehand in r²SCAN+rVV10 in VASP. The learned potential PET-MAD ranked its faces and endings, and with D3 chose the arrangement, and but for magnetic metals and some other magnets set the film's thinning and inner displacements and each slab's far face, which DFT holds as they are. r²SCAN+rVV10 in our DFT code (PAW, 480 eV, dipole correction) relaxed up to 6 Å on each side of the interface, and the same atoms of each slab alone, for up to three pairs of endings. The values are those of the pair with the highest work of separation less the cost of its two cuts, which is the potential's less what the bare slabs gain in DFT. Band edges are those of the unstrained bulk crystals in HSE06, plus any spin–orbit shift from r²SCAN in VASP, lined up by the atoms' potentials in each slab's middle, and followed to the interface along any field there.", "check_against_measurements": {"summary": "The valence offsets were compared with published measurements on 103 pairs, whatever face was measured, and the conduction offsets on 40, many of them derived from measured gaps. They were 0.91 and 0.93 eV off (root mean square). Half of the valence offsets were within 0.38 eV, but 19 missed by over 1 eV, and the worst by 3.9 eV. Sorted afterwards, those with a face that is said to be made neutral by a partly filled plane, or with a warning of a field, did no better than predicting no change, and those with a gap of over 6 eV were about 1.2 eV off. The work and the dipole are unchecked. About a fifth of the library was added after this comparison: most of its magnets, ordered alloys and semimetals, every crystal of over 24 atoms, and those with Pr, Nd or a noble gas.", "properties": {"valence offset": {"bar": "missed, with a mean error in a change of 0.92 eV, against a bar of 0.35 and 1.76 for predicting no change", "least_change_taken_as_resolved": "0.95 eV"}, "conduction offset": {"bar": "missed, with a mean error in a change of 0.70 eV, against a bar of 0.35 and 1.42 for predicting no change", "least_change_taken_as_resolved": "0.95 eV"}}}, "known_limit": "Our DFT code often warns that a k-mesh, which is shifted off Γ, lacks the crystal's symmetry. For 107 bulk crystals with that warning, the HSE06 gaps were within 0.1 eV of VASP's. Its effect on the slabs is untested.", "warnings": ["Nothing tests how far the two crystals would react in time, or whether this interface could be grown. Other faces, endings or oxygen contents can give very different values."], "substrate": {"formula": "GeS", "space_group": "Pnma", "lattice_lengths_A": [10.519, 3.602, 4.409], "face": "(100)", "cells_in_the_ending": 1, "outer_planes_before_relaxing": "GeS, GeS at 2.5 Å", "on_the_relaxed_bare_face": "each element's outermost atom lies at a depth of 0.0 Å for Ge and 0.3 Å for S", "hse06_gap_eV": 1.69, "r2scan_rvv10_gap_without_spin_orbit_coupling_eV": 1.3, "spin_orbit_coupling_included": true, "bare_ionisation_energy_eV": 5.16, "bare_electron_affinity_eV": 3.47}, "film": {"formula": "Al4C3", "space_group": "R-3m", "lattice_lengths_A": [3.33, 3.33, 24.898], "face": "(0001)", "cells_in_the_ending": 1, "outer_planes_before_relaxing": "Al, C at 0.3 Å, Al at 2.2 Å", "on_the_relaxed_bare_face": "each element's outermost atom lies at a depth of 0.0 Å for Al and 0.2 Å for C", "note": "The lattice lengths are the unstrained crystal's, and the bare levels the strained film's.", "hse06_gap_eV": 2.14, "r2scan_rvv10_gap_without_spin_orbit_coupling_eV": 1.67, "spin_orbit_coupling_included": false, "bare_ionisation_energy_eV": 4.93, "bare_electron_affinity_eV": 2.79}, "fit": "8 cells of Al₄C₃(0001) on 5 of GeS(100), with [10-10] along [011], in 79.4 Å² and 268 atoms; the film is strained by +4.7% and −1.3% in the plane and −0.3% along its normal", "values": {"valence_offset_eV": 0.14, "conduction_offset_eV": 0.59, "work_of_separation_J_per_m2": 0.48, "shortest_distance_across_A": 2.83, "interface_dipole_eV": -0.09, "alignment": "between types I and II, as the two valence edges are nearly level"}, "standard_errors": {}, "definitions": {"valence_offset_eV": "The film's valence edge less the substrate's.", "conduction_offset_eV": "The film's conduction edge less the substrate's.", "work_of_separation_J_per_m2": "The energy to part the interface into two relaxed slabs, with the film still strained.", "shortest_distance_across_A": "The shortest distance between an atom of the substrate and one of the film.", "interface_dipole_eV": "How far joining raises the film's levels against the substrate's, from where a common vacuum level puts them."}, "search": ["the learned potential PET-MAD, with D3's dispersion, relaxed 32 placings, and has a work of separation of 0.45 J/m² for this one", "GeS ends, before relaxing and in one cell of its face, in GeS, GeS at 2.5 Å", "Al₄C₃ ends, before relaxing and in one cell of its face, in Al, C at 0.3 Å, Al at 2.2 Å"], "other_endings": [], "bonding": "shortest distance across 2.83 Å (Al–Ge, the film's atom first); contacts within 1.17 times their covalent radii and 0.7 Å of both atoms' shortest: none", "structure": {"cell_A": [[3.602, 4.409, 0.0], [-10.806, 8.819, 0.0], [0.0, 0.0, 64.0]], "symbols": "Ge S S Ge Ge S S Ge Ge S S Ge Ge S S Ge Ge S S Ge Ge S S Ge Ge S S Ge Ge S S Ge Ge S S Ge Ge S S Ge Ge S S Ge Ge S S Ge Ge S S Ge Ge S S Ge Ge S S Ge Ge S S Ge Ge S S Ge Ge S S Ge Ge S S Ge Ge S S Ge Ge S S Ge Ge S S Ge Ge S S Ge Ge S S Ge Ge S S Ge Al C Al C Al C Al Al C Al C Al C Al Al C Al C Al C Al Al C Al C Al C Al Al C Al C Al C Al Al C Al C Al C Al Al C Al C Al C Al Al C Al C Al C Al Al C Al C Al C Al Al C Al C Al C Al Al C Al C Al C Al Al C Al C Al C Al Al C Al C Al C Al Al C Al C Al C Al Al C Al C Al C Al Al C Al C Al C Al Al C Al C Al C Al Al C Al C Al C Al Al C Al C Al C Al Al C Al C Al C Al Al C Al C Al C Al Al C Al C Al C Al Al C Al C Al C Al Al C Al C Al C Al", "substrate_atoms": 100, "positions_from_the_learned_potential_A": [[-8.11, 7.06, 7.19], [-9.9, 8.66, 7.5], [-4.5, 10.87, 9.53], [-6.3, 9.28, 9.84], [-8.1, 8.24, 12.56], [-6.3, 11.05, 12.85], [-4.5, 8.85, 14.92], [-6.3, 10.44, 15.22], [-8.1, 7.19, 17.82], [-9.91, 8.79, 18.11], [-4.5, 10.99, 20.18], [-6.3, 9.4, 20.48], [-8.1, 8.24, 23.08], [-6.3, 11.05, 23.37], [-4.5, 8.85, 25.44], [-6.3, 10.44, 25.74], [-8.09, 7.15, 28.42], [-9.9, 8.75, 28.8], [-4.46, 10.97, 30.77], [-6.24, 9.29, 31.01], [-0.9, 7.06, 7.19], [-2.7, 8.66, 7.5], [-0.9, 6.47, 9.53], [-2.7, 4.87, 9.84], [-4.5, 3.83, 12.56], [-2.7, 6.64, 12.85], [-0.9, 4.44, 14.92], [-2.7, 6.03, 15.22], [-0.9, 7.19, 17.82], [-2.7, 8.79, 18.11], [-0.9, 6.58, 20.18], [-2.7, 4.99, 20.48], [-4.5, 3.83, 23.08], [-2.7, 6.64, 23.37], [-0.9, 4.44, 25.44], [-2.7, 6.03, 25.74], [-0.93, 6.94, 28.53], [-2.68, 8.61, 28.73], [-0.95, 6.19, 31.05], [-2.84, 4.69, 31.09], [-4.5, 7.06, 7.19], [-6.3, 8.66, 7.5], [-4.5, 6.47, 9.53], [-2.7, 9.28, 9.84], [-4.5, 8.24, 12.56], [-6.3, 6.64, 12.85], [-4.5, 4.44, 14.92], [-6.3, 6.03, 15.22], [-4.5, 7.19, 17.82], [-6.3, 8.79, 18.11], [-4.5, 6.58, 20.18], [-2.7, 9.4, 20.48], [-4.5, 8.24, 23.08], [-6.3, 6.64, 23.37], [-4.5, 4.44, 25.44], [-6.3, 6.03, 25.74], [-4.5, 7.05, 28.38], [-6.26, 8.73, 28.66], [-4.52, 6.48, 30.72], [-2.72, 9.32, 31.05], [-8.11, 11.46, 7.19], [0.9, 4.25, 7.5], [-8.1, 10.87, 9.53], [-9.9, 9.28, 9.84], [2.7, 3.83, 12.56], [0.9, 2.24, 12.85], [-8.1, 8.85, 14.92], [0.9, 1.63, 15.22], [-8.1, 11.6, 17.82], [0.9, 4.38, 18.11], [-8.1, 10.99, 20.18], [-9.91, 9.4, 20.48], [2.7, 3.83, 23.08], [0.9, 2.24, 23.37], [-8.1, 8.85, 25.44], [0.9, 1.63, 25.74], [-8.1, 11.52, 28.43], [0.88, 4.24, 28.77], [-8.06, 10.92, 30.78], [-9.85, 9.36, 31.13], [-0.9, 2.65, 7.19], [-2.7, 4.25, 7.5], [-0.9, 2.06, 9.53], [0.9, 4.87, 9.84], [-0.9, 3.83, 12.56], [-2.7, 2.24, 12.85], [2.7, 4.44, 14.92], [0.9, 6.03, 15.22], [-0.9, 2.78, 17.82], [-2.7, 4.38, 18.11], [-0.9, 2.17, 20.18], [0.9, 4.99, 20.48], [-0.9, 3.83, 23.08], [-2.7, 2.24, 23.37], [2.7, 4.44, 25.44], [0.9, 6.03, 25.74], [-0.91, 2.6, 28.52], [-2.76, 4.16, 28.73], [-0.95, 2.07, 30.96], [0.95, 4.7, 31.2], [-1.71, 7.56, 56.81], [-4.08, 4.66, 56.6], [-4.09, 4.64, 54.65], [-1.67, 7.61, 53.65], [-6.0, 5.06, 52.68], [-6.01, 5.05, 50.76], [-1.63, 7.66, 50.44], [-6.02, 5.04, 48.63], [-1.64, 7.64, 48.29], [-1.66, 7.61, 46.38], [-6.0, 5.06, 45.39], [-3.59, 8.02, 44.41], [-3.61, 7.99, 42.49], [-5.98, 5.08, 42.16], [-6.77, 6.87, 40.35], [-5.99, 5.07, 40.02], [-6.0, 5.06, 38.11], [-4.02, 4.72, 37.13], [-1.6, 7.67, 36.15], [-1.62, 7.68, 34.23], [-0.85, 5.9, 33.88], [-4.41, 9.77, 56.81], [-6.78, 6.86, 56.6], [-6.79, 6.84, 54.65], [-4.37, 9.82, 53.65], [-8.7, 7.27, 52.68], [-8.71, 7.25, 50.76], [-4.33, 9.86, 50.44], [-8.72, 7.24, 48.63], [-4.34, 9.85, 48.29], [-4.37, 9.82, 46.38], [-8.7, 7.26, 45.39], [-6.29, 10.22, 44.41], [-6.31, 10.19, 42.49], [-8.68, 7.29, 42.16], [-9.47, 9.08, 40.35], [-8.69, 7.28, 40.02], [-8.71, 7.26, 38.11], [-6.74, 6.92, 37.14], [-4.31, 9.87, 36.15], [-4.33, 9.86, 34.2], [-3.54, 8.06, 33.96], [-4.86, 6.46, 56.81], [-3.63, 7.97, 56.6], [-3.64, 7.95, 54.65], [-4.82, 6.51, 53.65], [-5.55, 8.37, 52.68], [-5.56, 8.36, 50.76], [-4.78, 6.55, 50.44], [-5.57, 8.34, 48.63], [-4.79, 6.54, 48.29], [-4.82, 6.51, 46.38], [-5.55, 8.37, 45.39], [-6.74, 6.92, 44.41], [-6.76, 6.89, 42.49], [-5.53, 8.39, 42.16], [-6.32, 10.18, 40.35], [-5.54, 8.38, 40.02], [-5.56, 8.36, 38.11], [-3.58, 8.02, 37.15], [-4.75, 6.58, 36.14], [-4.78, 6.56, 34.2], [-3.99, 4.76, 34.0], [-7.11, 11.97, 56.81], [-9.48, 9.07, 56.6], [-9.49, 9.05, 54.65], [-7.07, 12.02, 53.65], [-0.59, 0.65, 52.68], [-0.61, 0.64, 50.76], [-7.03, 12.07, 50.44], [-0.62, 0.63, 48.63], [-7.04, 12.05, 48.29], [-7.07, 12.02, 46.38], [-0.6, 0.65, 45.39], [1.82, 3.61, 44.41], [1.79, 3.58, 42.49], [-0.58, 0.68, 42.16], [-1.37, 2.46, 40.35], [-0.59, 0.66, 40.02], [-0.61, 0.66, 38.11], [-9.44, 9.13, 37.14], [-7.02, 12.1, 36.15], [-7.04, 12.06, 34.21], [-6.26, 10.26, 34.01], [-7.56, 8.67, 56.81], [-6.33, 10.17, 56.6], [-6.34, 10.15, 54.65], [-7.52, 8.71, 53.65], [-8.25, 10.58, 52.68], [-8.26, 10.56, 50.76], [-7.48, 8.76, 50.44], [-8.27, 10.55, 48.63], [-7.49, 8.75, 48.29], [-7.52, 8.71, 46.38], [-8.25, 10.57, 45.39], [-9.44, 9.12, 44.41], [-9.46, 9.09, 42.49], [-8.23, 10.6, 42.16], [1.78, 3.57, 40.35], [-8.24, 10.58, 40.02], [-8.26, 10.57, 38.11], [-6.29, 10.22, 37.14], [-7.48, 8.78, 36.15], [-7.49, 8.76, 34.21], [-6.71, 6.96, 34.0], [1.0, 5.36, 56.81], [-1.38, 2.45, 56.6], [-1.39, 2.44, 54.65], [1.04, 5.41, 53.65], [-3.3, 2.86, 52.68], [-3.31, 2.84, 50.76], [1.07, 5.45, 50.44], [-3.32, 2.83, 48.63], [1.06, 5.44, 48.29], [1.04, 5.41, 46.38], [-3.3, 2.86, 45.39], [-0.88, 5.82, 44.41], [-0.91, 5.78, 42.49], [-3.28, 2.88, 42.16], [-4.07, 4.67, 40.35], [-3.29, 2.87, 40.02], [-3.29, 2.86, 38.11], [-1.33, 2.51, 37.12], [1.09, 5.49, 36.1], [1.08, 5.47, 34.14], [1.85, 3.63, 33.95], [0.55, 2.05, 56.81], [1.77, 3.56, 56.6], [1.77, 3.54, 54.65], [0.58, 2.1, 53.65], [-0.14, 3.96, 52.68], [-0.16, 3.95, 50.76], [0.62, 2.14, 50.44], [-0.17, 3.93, 48.63], [0.61, 2.13, 48.29], [0.59, 2.1, 46.38], [-0.15, 3.96, 45.39], [-1.33, 2.51, 44.41], [-1.36, 2.48, 42.49], [-0.13, 3.98, 42.16], [-0.92, 5.77, 40.35], [-0.14, 3.97, 40.02], [-0.14, 3.96, 38.11], [1.81, 3.62, 37.13], [0.64, 2.17, 36.12], [0.63, 2.14, 34.18], [-9.41, 9.14, 33.94], [-2.16, 4.26, 56.81], [-0.93, 5.76, 56.6], [-0.94, 5.74, 54.65], [-2.12, 4.3, 53.65], [-2.84, 6.17, 52.68], [-2.86, 6.15, 50.76], [-2.08, 4.35, 50.44], [-2.87, 6.14, 48.63], [-2.09, 4.34, 48.29], [-2.11, 4.3, 46.38], [-2.85, 6.16, 45.39], [-4.04, 4.71, 44.41], [-4.06, 4.68, 42.49], [-2.83, 6.19, 42.16], [-3.62, 7.98, 40.35], [-2.84, 6.18, 40.02], [-2.85, 6.15, 38.11], [-0.87, 5.82, 37.13], [-2.02, 4.38, 36.11], [-2.05, 4.37, 34.16], [-1.28, 2.55, 33.89]], "relaxed_positions_A": [[-8.11, 7.06, 7.19], [-9.9, 8.66, 7.5], [-4.5, 10.87, 9.53], [-6.3, 9.28, 9.84], [-8.1, 8.24, 12.56], [-6.3, 11.05, 12.85], [-4.5, 8.85, 14.92], [-6.3, 10.44, 15.22], [-8.1, 7.19, 17.82], [-9.91, 8.79, 18.11], [-4.5, 10.99, 20.18], [-6.3, 9.4, 20.48], [-8.1, 8.24, 23.08], [-6.3, 11.05, 23.37], [-4.5, 8.85, 25.44], [-6.3, 10.44, 25.74], [-8.09, 7.18, 28.41], [-9.9, 8.76, 28.78], [-4.46, 10.98, 30.75], [-6.23, 9.31, 31.0], [-0.9, 7.06, 7.19], [-2.7, 8.66, 7.5], [-0.9, 6.47, 9.53], [-2.7, 4.87, 9.84], [-4.5, 3.83, 12.56], [-2.7, 6.64, 12.85], [-0.9, 4.44, 14.92], [-2.7, 6.03, 15.22], [-0.9, 7.19, 17.82], [-2.7, 8.79, 18.11], [-0.9, 6.58, 20.18], [-2.7, 4.99, 20.48], [-4.5, 3.83, 23.08], [-2.7, 6.64, 23.37], [-0.9, 4.44, 25.44], [-2.7, 6.03, 25.74], [-0.94, 6.94, 28.55], [-2.67, 8.61, 28.73], [-0.95, 6.24, 31.0], [-2.85, 4.74, 31.08], [-4.5, 7.06, 7.19], [-6.3, 8.66, 7.5], [-4.5, 6.47, 9.53], [-2.7, 9.28, 9.84], [-4.5, 8.24, 12.56], [-6.3, 6.64, 12.85], [-4.5, 4.44, 14.92], [-6.3, 6.03, 15.22], [-4.5, 7.19, 17.82], [-6.3, 8.79, 18.11], [-4.5, 6.58, 20.18], [-2.7, 9.4, 20.48], [-4.5, 8.24, 23.08], [-6.3, 6.64, 23.37], [-4.5, 4.44, 25.44], [-6.3, 6.03, 25.74], [-4.51, 7.08, 28.37], [-6.26, 8.75, 28.64], [-4.53, 6.49, 30.7], [-2.73, 9.33, 31.06], [-8.11, 11.46, 7.19], [0.9, 4.25, 7.5], [-8.1, 10.87, 9.53], [-9.9, 9.28, 9.84], [2.7, 3.83, 12.56], [0.9, 2.24, 12.85], [-8.1, 8.85, 14.92], [0.9, 1.63, 15.22], [-8.1, 11.6, 17.82], [0.9, 4.38, 18.11], [-8.1, 10.99, 20.18], [-9.91, 9.4, 20.48], [2.7, 3.83, 23.08], [0.9, 2.24, 23.37], [-8.1, 8.85, 25.44], [0.9, 1.63, 25.74], [-8.08, 11.55, 28.41], [0.87, 4.25, 28.73], [-8.03, 10.95, 30.76], [-9.83, 9.41, 31.14], [-0.9, 2.65, 7.19], [-2.7, 4.25, 7.5], [-0.9, 2.06, 9.53], [0.9, 4.87, 9.84], [-0.9, 3.83, 12.56], [-2.7, 2.24, 12.85], [2.7, 4.44, 14.92], [0.9, 6.03, 15.22], [-0.9, 2.78, 17.82], [-2.7, 4.38, 18.11], [-0.9, 2.17, 20.18], [0.9, 4.99, 20.48], [-0.9, 3.83, 23.08], [-2.7, 2.24, 23.37], [2.7, 4.44, 25.44], [0.9, 6.03, 25.74], [-0.91, 2.62, 28.51], [-2.77, 4.15, 28.72], [-0.94, 2.08, 30.93], [0.94, 4.73, 31.17], [-1.7, 7.57, 56.8], [-4.07, 4.67, 56.59], [-4.08, 4.65, 54.65], [-1.66, 7.62, 53.65], [-5.99, 5.07, 52.67], [-6.0, 5.06, 50.76], [-1.62, 7.66, 50.43], [-6.01, 5.05, 48.62], [-1.63, 7.65, 48.29], [-1.66, 7.62, 46.38], [-6.0, 5.07, 45.39], [-3.58, 8.03, 44.4], [-3.6, 8.0, 42.49], [-5.98, 5.09, 42.16], [-6.77, 6.88, 40.35], [-5.99, 5.08, 40.02], [-6.01, 5.06, 38.11], [-4.02, 4.72, 37.12], [-1.61, 7.68, 36.14], [-1.63, 7.67, 34.21], [-0.86, 5.9, 33.91], [-4.4, 9.78, 56.8], [-6.77, 6.87, 56.59], [-6.78, 6.85, 54.65], [-4.36, 9.82, 53.65], [-8.69, 7.28, 52.67], [-8.71, 7.26, 50.76], [-4.32, 9.87, 50.43], [-8.72, 7.25, 48.62], [-4.34, 9.86, 48.29], [-4.36, 9.82, 46.38], [-8.7, 7.27, 45.39], [-6.28, 10.23, 44.4], [-6.3, 10.2, 42.49], [-8.68, 7.3, 42.16], [-9.47, 9.09, 40.35], [-8.69, 7.29, 40.02], [-8.71, 7.26, 38.11], [-6.74, 6.92, 37.12], [-4.31, 9.88, 36.13], [-4.33, 9.86, 34.2], [-3.55, 8.06, 33.95], [-4.85, 6.47, 56.8], [-3.62, 7.97, 56.59], [-3.63, 7.96, 54.65], [-4.81, 6.52, 53.65], [-5.54, 8.38, 52.67], [-5.55, 8.36, 50.76], [-4.78, 6.56, 50.43], [-5.56, 8.35, 48.62], [-4.79, 6.55, 48.29], [-4.81, 6.52, 46.38], [-5.55, 8.38, 45.39], [-6.73, 6.93, 44.4], [-6.75, 6.89, 42.49], [-5.53, 8.4, 42.16], [-6.31, 10.19, 40.35], [-5.54, 8.39, 40.02], [-5.56, 8.36, 38.11], [-3.58, 8.02, 37.13], [-4.75, 6.58, 36.13], [-4.78, 6.56, 34.19], [-4.0, 4.75, 33.99], [-7.1, 11.98, 56.8], [-9.48, 9.08, 56.59], [-9.48, 9.06, 54.65], [-7.06, 12.03, 53.65], [-0.59, 0.66, 52.67], [-0.6, 0.65, 50.76], [-7.03, 12.07, 50.43], [-0.61, 0.64, 48.62], [-7.04, 12.06, 48.29], [-7.06, 12.03, 46.38], [-0.59, 0.66, 45.39], [1.82, 3.62, 44.4], [1.8, 3.59, 42.49], [-0.57, 0.68, 42.16], [-1.36, 2.47, 40.35], [-0.58, 0.67, 40.02], [-0.6, 0.66, 38.1], [-9.44, 9.13, 37.13], [-7.02, 12.1, 36.13], [-7.04, 12.06, 34.21], [-6.26, 10.26, 34.01], [-7.55, 8.67, 56.8], [-6.32, 10.18, 56.59], [-6.33, 10.16, 54.65], [-7.51, 8.72, 53.65], [-8.24, 10.58, 52.67], [-8.26, 10.57, 50.76], [-7.48, 8.77, 50.43], [-8.27, 10.56, 48.62], [-7.49, 8.76, 48.29], [-7.51, 8.72, 46.38], [-8.25, 10.58, 45.39], [-9.43, 9.13, 44.4], [-9.46, 9.1, 42.49], [-8.23, 10.6, 42.16], [1.79, 3.58, 40.35], [-8.24, 10.59, 40.02], [-8.26, 10.57, 38.11], [-6.29, 10.23, 37.12], [-7.48, 8.79, 36.13], [-7.49, 8.76, 34.2], [-6.71, 6.96, 33.99], [1.0, 5.37, 56.8], [-1.37, 2.46, 56.59], [-1.38, 2.44, 54.65], [1.04, 5.41, 53.65], [-3.29, 2.87, 52.67], [-3.3, 2.85, 50.76], [1.08, 5.46, 50.43], [-3.31, 2.84, 48.62], [1.07, 5.45, 48.29], [1.04, 5.42, 46.38], [-3.29, 2.86, 45.39], [-0.88, 5.82, 44.4], [-0.9, 5.79, 42.49], [-3.27, 2.89, 42.16], [-4.06, 4.68, 40.35], [-3.28, 2.88, 40.02], [-3.29, 2.86, 38.1], [-1.33, 2.52, 37.11], [1.09, 5.49, 36.09], [1.08, 5.47, 34.14], [1.85, 3.64, 33.95], [0.55, 2.06, 56.8], [1.78, 3.56, 56.59], [1.77, 3.55, 54.65], [0.59, 2.11, 53.65], [-0.14, 3.97, 52.67], [-0.15, 3.96, 50.76], [0.63, 2.15, 50.43], [-0.16, 3.94, 48.62], [0.62, 2.14, 48.29], [0.59, 2.11, 46.38], [-0.14, 3.97, 45.39], [-1.33, 2.52, 44.4], [-1.35, 2.49, 42.49], [-0.12, 3.99, 42.16], [-0.91, 5.78, 40.35], [-0.13, 3.98, 40.02], [-0.14, 3.97, 38.1], [1.82, 3.62, 37.11], [0.64, 2.17, 36.11], [0.63, 2.14, 34.17], [-9.41, 9.13, 33.93], [-2.15, 4.26, 56.8], [-0.92, 5.77, 56.59], [-0.93, 5.75, 54.65], [-2.11, 4.31, 53.65], [-2.84, 6.17, 52.67], [-2.85, 6.16, 50.76], [-2.07, 4.36, 50.43], [-2.86, 6.15, 48.62], [-2.08, 4.35, 48.29], [-2.11, 4.31, 46.38], [-2.84, 6.17, 45.39], [-4.03, 4.72, 44.4], [-4.05, 4.69, 42.49], [-2.82, 6.2, 42.16], [-3.61, 7.98, 40.35], [-2.83, 6.18, 40.02], [-2.85, 6.16, 38.11], [-0.87, 5.82, 37.12], [-2.03, 4.38, 36.11], [-2.06, 4.36, 34.16], [-1.28, 2.55, 33.88]], "largest_force_eV_per_A": 0.05}, "run_times": ["structure search with the learned potential PET-MAD and D3 (268 atoms): 598 s on 16 vCPUs (AMD EPYC).", "r²SCAN+rVV10 potentials and edges of a bulk crystal in our DFT code, 2 runs (7 to 8 atoms): 5 to 6 s each on 16 vCPUs (AMD EPYC, Intel Xeon).", "HSE06 band edges of a bulk crystal in our DFT code, 2 runs (7 to 8 atoms): 6 to 17 s each on 16 vCPUs (AMD EPYC).", "r²SCAN+rVV10 relaxation of a slab in our DFT code, 3 runs (100 to 268 atoms): 103 to 779 s each on 16 vCPUs (AMD EPYC).", "r²SCAN+rVV10 single point of a slab in our DFT code, 3 runs (100 to 268 atoms): 43 to 352 s each on 16 vCPUs (AMD EPYC)."]}